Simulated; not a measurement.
{"property": "how strain changes a point defect's energies", "host": "wurtzite AlN", "formula": "AlN", "defect": "a vacancy of Al paired with an interstitial H", "symbol": "v_Al–H_i", "method": "Plane-wave PAW DFT, in a supercell of 300 sites with one k-point at Γ, Gaussian smearing of 0.01 eV and no symmetry, at 0 K and without vibrations, dispersion or spin–orbit coupling. Each charge starts from its own lowest site, structure and spin, which a search of many sites, rebonded shapes and random moves had found in r²SCAN and HSE06, without strain and with an older build. HSE06 relaxed the atoms to 0.005 eV/Å without strain, and to 0.01 at each strain of the series. DD-r²SCAN and r²SCAN each moved the atoms again, without strain. Each method has its own lattice and elastic constants, and its cutoff's middle is 510 eV in HSE06, 570 eV in DD-r²SCAN and 570 eV in r²SCAN. DD-r²SCAN is a dielectric-dependent global hybrid on r²SCAN, whose 23.6% of exact exchange is the inverse of r²SCAN's optical permittivity. G₀W₀ gives only the slope of the host's gap, on r²SCAN's orbitals and lattice and among 6×6×2 k-points, and warned that its gap or screening isn't converged. Each relaxed cell was searched for lower electronic states, with an open shell's net spin held. A strained one starts from the unstrained structure and magnetic order, so another form may come lower under strain. Dipoles come from the stress less the perfect supercell's, averaged over the defect's own symmetry. Charged formation energies have Kumagai and Oba's correction, with r²SCAN's static permittivity and its slope in the strain. Their dipoles take the band edge's own slope, in place of the program's estimated offset.", "known_error": "Against measurements, and as a share of their mean size, HSE06 missed the volumes of 12 dopants in Si, Ge, GaAs and diamond by 20% on average, the pressure shifts of 16 levels in Si, Ge, GaAs and InP by 19%, and the traceless dipoles of 6 defects in Si and diamond by 26%, with every clear sign right. Most of those levels' shifts are largely the band's own. No other host was checked, and so no oxide or nitride.", "definitions": "Strain and stress are positive in tension. The conventional cell's a lies along x and its b in the plane of x and y, and tensors are listed as xx, yy, zz, yz, xz and xy. The elastic dipole is minus the formation energy's slope in the strain, with the atoms' chemical potentials fixed. The relaxation volume is that energy's slope in the pressure, where 1 Å³ is 6.24 meV/GPa. It's the crystal's change of volume at a fixed number of sites. An atom's listed neighbours are only its nearest, and may leave out bonds that are over about a tenth longer. So these volumes and the series leave out the new site that a vacancy's atom may take elsewhere, which its formation volume and enthalpy would include. A charged defect's values depend on where its electrons go, and have the Fermi level tied to the valence band's top unless they name the conduction band. Where a strain splits either edge, dipoles and slopes take its mean, while the series takes the highest valence state and the lowest conduction one. Under biaxial strain the crystal is a film on the named plane with a free face, and under uniaxial stress a bar along the named direction with free sides, both by linear elasticity. Slopes are for the printed orientation under each equivalent plane or direction. The series takes at each sign the one that lowers the energy most, as if the defect could turn. Each charge is oriented and turned by itself, so the difference of two charges' printed slopes needn't be a level's. The values hold only for the printed form and its copies under the host's symmetry. Any form on an unlike site or along an unlike bond (basal instead of along c, or the reverse) wasn't strained, though it can lie close in energy and have slopes of the other sign.", "notes": ["At the charge 0: Another spin lay close in the search, so the spin is uncertain.", "By the search it can also take the charge +1, at which it wasn't strained."], "host_crystal": {"space_group": "P6_3mc", "a_b_c_Å": {"HSE06": [3.105, 3.105, 4.968], "DD-r²SCAN": [3.094, 3.094, 4.951], "r²SCAN": [3.107, 3.107, 4.979]}, "volume_per_atom_Å3": {"HSE06": 10.37, "DD-r²SCAN": 10.26, "r²SCAN": 10.41}, "bulk_modulus_GPa": {"HSE06": 212, "DD-r²SCAN": 220, "r²SCAN": 210}, "elastic_constants_in_HSE06_GPa": {"C11": 406, "C12": 140, "C13": 110, "C33": 381, "C44": 123, "C66": 133}, "band_gap_eV": {"HSE06": 5.62, "DD-r²SCAN": 6.79, "r²SCAN": 4.91}, "gap_under_pressure_meV_per_GPa": {"HSE06": 43.7, "DD-r²SCAN": 43.8, "r²SCAN": 42.1, "G₀W₀": 47.5}, "dipole_to_add_per_unit_charge_for_the_conduction_band_in_HSE06_eV": [12.2, 12.2, 4.4, 0.0, 0.0, 0.0]}, "states": [{"charge": 0, "net_spin_μB": 2, "structure_in_HSE06": {"point_group_within_0.04_Å": "m", "in_words": "One H lies between the sites, with 1 N at 1.02 Å. A site of Al, which in the perfect crystal has 4 neighbours at a mean 1.89 Å, is empty, with 4 N at 1.98 to 2.12 Å from its middle. The largest moments, in μB, are 0.67 on N, 0.67 on N and 0.20 on N.", "nearest_atoms_Å": ["H 0.00 0.47 -0.12", "N 0.00 1.41 -0.51", "N 0.00 -0.47 2.12", "N 1.75 -1.48 -0.54", "N -1.75 -1.48 -0.54"]}, "Bader_charges_and_volumes_in_HSE06": "H +0.40 e and 3.0 Å³; the perfect host's Al +2.48 e and 3.7 Å³; the perfect host's N -2.48 e and 17.0 Å³", "elastic_dipole_eV": {"HSE06": [4.4, 6.1, 4.7, -0.5, 0.0, 0.0], "DD-r²SCAN": [4.8, 6.1, 5.3, -0.3, 0.0, 0.0], "r²SCAN": [3.3, 5.8, 3.9, -0.8, 0.0, 0.0]}, "relaxation_volume_Å3": {"HSE06": 3.8, "DD-r²SCAN": 3.9, "r²SCAN": 3.3}, "slopes_of_the_formation_energy": {"meV_per_%_of_biaxial_strain": {"(0 0 1)": {"HSE06": -78, "DD-r²SCAN": -78, "r²SCAN": -69}}, "meV_per_%_of_strain_under_uniaxial_stress": {"[1 0 0]": {"HSE06": -17, "DD-r²SCAN": -19, "r²SCAN": -9}, "[1 1 0], [0 1 0]": {"HSE06": -33, "DD-r²SCAN": -32, "r²SCAN": -33}}}}, {"charge": -1, "net_spin_μB": 1, "structure_in_HSE06": {"point_group_within_0.04_Å": "m", "in_words": "One H lies between the sites, with 1 N at 1.03 Å. A site of Al, which in the perfect crystal has 4 neighbours at a mean 1.89 Å, is empty, with 4 N at 1.97 to 2.14 Å from its middle. The largest moments, in μB, are 0.66 on N.", "nearest_atoms_Å": ["H 0.00 0.44 -0.17", "N 0.00 1.43 -0.44", "N 1.68 -1.39 -0.42", "N -1.68 -1.39 -0.42", "N 0.00 -0.43 2.31"]}, "Bader_charges_and_volumes_in_HSE06": "H +0.43 e and 2.8 Å³", "elastic_dipole_eV": {"HSE06": [10.0, 8.3, -3.8, -0.8, 0.0, 0.0], "DD-r²SCAN": [10.2, 8.5, -3.8, -0.7, 0.0, 0.0], "r²SCAN": [9.7, 7.9, -4.5, -0.8, 0.0, 0.0]}, "relaxation_volume_Å3": {"HSE06": 3.2, "DD-r²SCAN": 3.2, "r²SCAN": 2.9}, "relaxation_volume_with_the_Fermi_level_at_the_conduction_band_Å3": {"HSE06": -3.8, "DD-r²SCAN": -3.8, "r²SCAN": -3.8}, "slopes_of_the_formation_energy": {"meV_per_%_of_biaxial_strain": {"(0 0 1)": {"HSE06": -205, "DD-r²SCAN": -208, "r²SCAN": -201}}, "meV_per_%_of_strain_under_uniaxial_stress": {"[1 0 0]": {"HSE06": -84, "DD-r²SCAN": -85, "r²SCAN": -83}, "[1 1 0], [0 1 0]": {"HSE06": -67, "DD-r²SCAN": -69, "r²SCAN": -66}}}}, {"charge": -2, "net_spin_μB": 0, "structure_in_HSE06": {"point_group_within_0.1_Å": "m", "in_words": "One H lies between the sites, with 1 N at 1.03 Å. A site of Al, which in the perfect crystal has 4 neighbours at a mean 1.89 Å, is empty, with 4 N at 1.96 to 2.20 Å from its middle. The host's other largest moves are N by 0.31 Å.", "nearest_atoms_Å": ["H 0.00 0.44 -0.15", "N 0.00 1.42 -0.47", "N 1.71 -1.41 -0.49", "N -1.71 -1.41 -0.49", "N 0.00 -0.42 2.35"]}, "Bader_charges_and_volumes_in_HSE06": "H +0.44 e and 2.7 Å³", "elastic_dipole_eV": {"HSE06": [14.7, 13.4, -7.1, 0.2, 0.0, 0.0], "DD-r²SCAN": [15.0, 13.6, -7.3, 0.3, 0.0, 0.0], "r²SCAN": [14.2, 12.8, -7.7, 0.3, 0.0, 0.0]}, "relaxation_volume_Å3": {"HSE06": 4.6, "DD-r²SCAN": 4.5, "r²SCAN": 4.2}, "relaxation_volume_with_the_Fermi_level_at_the_conduction_band_Å3": {"HSE06": -9.4, "DD-r²SCAN": -9.6, "r²SCAN": -9.3}, "slopes_of_the_formation_energy": {"meV_per_%_of_biaxial_strain": {"(0 0 1)": {"HSE06": -322, "DD-r²SCAN": -328, "r²SCAN": -312}}, "meV_per_%_of_strain_under_uniaxial_stress": {"[1 0 0]": {"HSE06": -123, "DD-r²SCAN": -126, "r²SCAN": -120}, "[1 1 0], [0 1 0]": {"HSE06": -110, "DD-r²SCAN": -112, "r²SCAN": -107}}}}], "levels": [{"transition": "(0/-1)", "above_the_valence_band_eV": {"HSE06": 1.87, "DD-r²SCAN": 2.44, "r²SCAN": 1.4}, "growth_of_its_distance_from_the_valence_band_meV_per_GPa": {"HSE06": -4, "DD-r²SCAN": -5, "r²SCAN": -2}, "growth_of_its_distance_from_the_conduction_band_meV_per_GPa": {"HSE06": 47, "DD-r²SCAN": 48, "r²SCAN": 44}}, {"transition": "(-1/-2)", "above_the_valence_band_eV": {"HSE06": 2.3, "DD-r²SCAN": 2.87, "r²SCAN": 1.86}, "growth_of_its_distance_from_the_valence_band_meV_per_GPa": {"HSE06": 9, "DD-r²SCAN": 8, "r²SCAN": 8}, "growth_of_its_distance_from_the_conduction_band_meV_per_GPa": {"HSE06": 35, "DD-r²SCAN": 36, "r²SCAN": 34}}], "agreement_of_the_methods": "Each of the defect's volumes and slopes has 3 methods. Of the 18 that aren't close to zero, they agree on every sign, and their range is a median 5% of the largest size. They agree on the order of the charges' volumes.", "series_in_HSE06": {"hydrostatic_pressure": {"volume_change_%": [-1.5, 0.0, 1.5], "pressure_GPa": [3.27, 0.0, -3.08], "band_gap_eV": [5.761, 5.623, 5.485], "charge_0": {"change_in_formation_energy_meV": [68, 0, -82], "mean_distance_from_H_to_its_1_nearest_N_Å": [1.024, 1.024, 1.024], "mean_distance_from_an_empty_site_of_Al_to_its_neighbours_Å": [2.026, 2.056, 2.087]}, "charge_-1": {"change_in_formation_energy_meV": [55, 0, -70], "mean_distance_from_H_to_its_1_nearest_N_Å": [1.029, 1.029, 1.029], "mean_distance_from_an_empty_site_of_Al_to_its_neighbours_Å": [2.008, 2.036, 2.065]}, "charge_-2": {"change_in_formation_energy_meV": [82, 0, -96], "mean_distance_from_H_to_its_1_nearest_N_Å": [1.032, 1.032, 1.032], "mean_distance_from_an_empty_site_of_Al_to_its_neighbours_Å": [2.045, 2.073, 2.101]}, "(0/-1)_above_the_valence_band_eV": [1.859, 1.872, 1.884], "(-1/-2)_above_the_valence_band_eV": [2.326, 2.299, 2.274]}, "biaxial_strain_on_(0 0 1)": {"strain_%": [-2.0, -1.0, 0.0, 1.0, 2.0], "stress_GPa": [-10.51, -5.05, 0.0, 4.65, 8.92], "volume_change_per_unit_strain": 1.42, "band_gap_eV": [6.014, 5.84, 5.623, 5.405, 5.189], "rise_of_the_valence_top_beyond_its_mean_slope_meV": [28, -2, 0, -4, -15], "charge_0": {"change_in_formation_energy_meV": [99, 64, 0, -90, -204], "mean_distance_from_H_to_its_1_nearest_N_Å": [1.023, 1.024, 1.024, 1.025, 1.025], "mean_distance_from_an_empty_site_of_Al_to_its_neighbours_Å": [2.0, 2.028, 2.056, 2.085, 2.116]}, "charge_-1": {"change_in_formation_energy_meV": [331, 195, 0, -213, -442], "mean_distance_from_H_to_its_1_nearest_N_Å": [1.031, 1.03, 1.029, 1.029, 1.028], "mean_distance_from_an_empty_site_of_Al_to_its_neighbours_Å": [1.993, 2.014, 2.036, 2.059, 2.083]}, "charge_-2": {"change_in_formation_energy_meV": [522, 312, 0, -332, -683], "mean_distance_from_H_to_its_1_nearest_N_Å": [1.033, 1.033, 1.032, 1.031, 1.03], "mean_distance_from_an_empty_site_of_Al_to_its_neighbours_Å": [2.011, 2.041, 2.073, 2.107, 2.143]}, "(0/-1)_above_the_valence_band_eV": [2.104, 2.003, 1.872, 1.75, 1.635], "(-1/-2)_above_the_valence_band_eV": [2.491, 2.416, 2.299, 2.18, 2.058]}, "uniaxial_stress_along_[1 0 0]_unless_another_is_named": {"strain_%": [-1.0, 0.0, 1.0], "stress_GPa": [-3.53, 0.0, 3.35], "volume_change_per_unit_strain": 0.51, "band_gap_eV": [5.698, 5.623, 5.544], "charge_0": {"direction": ["[1 0 0]", null, "[1 1 0]"], "change_in_formation_energy_meV": [11, 0, -38], "mean_distance_from_H_to_its_1_nearest_N_Å": [1.024, 1.024, 1.024], "mean_distance_from_an_empty_site_of_Al_to_its_neighbours_Å": [2.045, 2.056, 2.066]}, "charge_-1": {"direction": ["[1 1 0]", null, "[1 0 0]"], "change_in_formation_energy_meV": [62, 0, -87], "mean_distance_from_H_to_its_1_nearest_N_Å": [1.03, 1.029, 1.029], "mean_distance_from_an_empty_site_of_Al_to_its_neighbours_Å": [2.028, 2.036, 2.043]}, "charge_-2": {"direction": ["[1 1 0]", null, "[1 0 0]"], "change_in_formation_energy_meV": [105, 0, -127], "mean_distance_from_H_to_its_1_nearest_N_Å": [1.032, 1.032, 1.032], "mean_distance_from_an_empty_site_of_Al_to_its_neighbours_Å": [2.06, 2.073, 2.084]}, "(0/-1)_above_the_valence_band_eV": [1.923, 1.872, 1.823], "(-1/-2)_above_the_valence_band_eV": [2.342, 2.299, 2.259]}}, "run_times": ["HSE06 relaxation and search for lower states of the perfect supercell, in the DFT code (300 atoms): 30 s on one H100.", "HSE06 relaxation and search for lower states, in the DFT code, 3 runs (300 atoms): 2,023 to 2,362 s each on 16 vCPUs (Intel Xeon).", "HSE06 relaxations and searches for lower states under strain of the perfect supercell, in the DFT code, 4 runs (300 atoms): 50 to 97 s each on one H200.", "HSE06 relaxations and searches for lower states under strain, in the DFT code, 3 runs (300 atoms): 7,574 to 15,601 s each on 16 vCPUs (AMD EPYC 9755, Intel Xeon).", "DD-r²SCAN relaxation and search for lower states of the perfect supercell, in the DFT code (300 atoms): 43 s on one H200.", "DD-r²SCAN relaxation and search for lower states, in the DFT code, 3 runs (300 atoms): 1,180 to 1,493 s each on 16 vCPUs (AMD EPYC, Intel Xeon).", "r²SCAN relaxation and search for lower states of the perfect supercell, in the DFT code (300 atoms): 66 s on 16 vCPUs (AMD EPYC).", "r²SCAN relaxation and search for lower states, in the DFT code, 3 runs (300 atoms): 168 to 219 s each on 16 vCPUs (AMD EPYC, Intel Xeon)."]}